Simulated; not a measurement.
{"formula": "AuAt", "space_group": "C2/m", "property": "band gap", "method": {"name": "HSE06, without phonons or spin–orbit coupling, but for the values that name the coupling", "program": "our DFT code", "known_error": "We have no test against measurement on compounds of Po or At, and in our tests on 56 of Tl, Pb or Bi, HSE06 without spin–orbit coupling missed the measured gap by 0.5 eV on average, and was usually too wide."}, "notes": ["The change that spin–orbit coupling makes to the gap is from HSE06 made self-consistent with it.", "In our tests on 16 gaps under 4 eV, HSE06 with the coupling was 0.2 eV narrower than measured on average, and it can be 1 eV narrower in an ionic crystal.", "Coordinates of k are in the reciprocal axes of the conventional cell.", "The remaining notes are on the crystal's structure and ground state.", "Nearly all the compounds of At from which the hull is built are copies of like elements' compounds, so a missing competing phase is likelier than usual.", "Spin–orbit coupling, left out unless a result names it, is strong in At. In our r²SCAN tests it raised four astatides' formation energies by 0.2 eV per At atom, lowered KAtF₄'s by as much, and narrowed the astatides' gaps by up to 0.9 eV."], "values": {"band_gap_eV": 1.1, "gap_type": "indirect", "valence_top_at": "zone-boundary point k = (0, 0, 0.5)", "conduction_bottom_at": "Γ", "least_direct_gap_eV": 1.47, "least_direct_gap_at": "Γ", "band_gap_with_spin_orbit_eV": 0.92, "least_direct_gap_with_spin_orbit_eV": 1.36}, "structure": {"cell": {"a": 7.601, "b": 5.6, "c": 6.868, "beta": 99.1}, "sites": [["Au", "2a", 0, 0, 0], ["Au", "2b", 0, 0.5, 0], ["At", "4i", 0.2087, 0, 0.7129]], "relaxed_in": "r²SCAN+rVV10", "starting_structure": "a guess, made by putting other elements into another crystal's structure, with its cell estimated from like compounds, by learned potentials and a fit to DFT's volumes"}, "ground_state": {"method": "r²SCAN+rVV10", "program": "our DFT code", "energy_above_hull_meV_per_atom": 103, "band_gap_eV": 0.62, "band_gap_with_spin_orbit_eV": 0.55, "magnetic_order": "none"}, "repeats": [{"of": "relaxation and ground state", "report": ["VASP relaxed AuAt again in r²SCAN+rVV10, from our DFT code's structure but with its own starting spins, with VASP's own PAW files and energies of the elements. Our DFT code's values are in brackets.", "It has space group C2/m, with a = 7.608 Å (7.601 Å), b = 5.610 Å (5.600 Å), c = 6.871 Å (6.868 Å), β = 98.98° (99.10°), and no atom shifted by more than 0.004 Å within the cell.", "Formation energy: 0.092 eV per atom (0.103).", "Volume: 36.21 Å³ per atom (36.08).", "Gap in HSE06: 1.12 eV (1.10).", "Gap in r²SCAN+rVV10: 0.64 eV (0.62).", "For the gap, VASP ran HSE06 on a coarse k-mesh. Its gap is corrected by the change in our DFT code's from that mesh to the ground state's, which is −0.04 eV."], "run_times": {"this_calculation": ["The learned potential PET-OMat, finite-difference Hessian to precondition DFT's relaxation, 2 runs (4 atoms): 7 s each on 4 vCPUs (AMD EPYC).", "Our DFT code, HSE06 single point with band energies (4 atoms, 18 k-points, bands at 2 k-points): 17 s on 16 vCPUs (Intel Xeon)."]}}], "notes_on_the_results": {"notes": ["The coupling changes the ground state's gap by at most a third, and on average narrows its direct gaps by under a third of the least one, so the bands are taken not to be inverted by it.", "The remaining notes are on the crystal's structure and ground state.", "Another structure of this formula, one built by analogy with a form of AuBr, in space group P4_2/ncm, lies 18 meV per atom below the crystal."]}, "run_times": {"this_property": ["Our DFT code, HSE06 single point with band energies (4 atoms, 108 k-points, bands at 8 k-points): 29 s on 16 vCPUs (Intel Xeon).", "Our DFT code, HSE06+SOC single point with band energies (4 atoms, 108 k-points, bands at 1 k-point): 6.5 min on 16 vCPUs (Intel Xeon).", "Together these used 1.8 vCPU-hours."]}}